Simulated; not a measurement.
{"material": "amorphous Si₇₉Al₂₁ oxynitride with 34% N", "family": "silicate, aluminate and oxynitride glasses", "design": {"Al": 21, "Mg": 0, "Sr": 0, "La": 0, "Y": 0, "Sc": 0, "Ta": 0, "Ti": 0, "nitrogen": 34}, "nominal_atomic_percent": {"Si": 30.16, "Al": 8.02, "O": 40.81, "N": 21.02}, "method": "One small cell of this glass, which a learned potential quenched from the melt. r²SCAN in the DFT code relaxed the atoms without spin, in a cell whose volume the potential had set, and HSE06 was run on the result. A gap lies between a cell's highest filled and lowest empty levels at Γ, so tail and defect states count. The formation energy is from the elements' crystals and O₂ and N₂ molecules, with no correction. The quench is many orders of magnitude faster than any real melt's, and the glass has no hydrogen or pores, so a deposited film may be denser or lighter. This composition may crystallise, unmix or lose nitrogen when it is really melted.", "check_against_measurements": "None of these values has been checked against measurements.", "atoms_in_the_cell": {"Al": 6, "N": 16, "O": 31, "Si": 23}, "shows_crystalline_order": false, "formation_energy_ev_per_atom": -2.226, "r2scan_gap_ev": 3.55, "hse06_gap_ev": 4.468, "relaxation": {"converged": true, "steps": 6, "energy_change_ev": -0.096, "largest_force_left_ev_per_angstrom": 0.017}, "structure_from_the_learned_potential": {"cubic_cell_side_angstrom": 9.883, "positions_angstrom": {"Al": [[1.498, 6.93, 0.262], [6.275, 1.276, 3.647], [4.947, 3.765, 8.863], [9.076, 2.537, 2.963], [0.563, 5.017, 7.663], [6.682, 3.257, 1.07]], "N": [[6.207, 6.891, 9.141], [5.346, 4.561, 0.726], [9.175, 5.57, 6.5], [1.691, 3.594, 7.209], [6.012, 9.385, 3.181], [0.34, 4.021, 9.251], [9.31, 8.333, 7.467], [1.769, 7.503, 5.829], [3.916, 9.298, 4.989], [4.626, 2.011, 3.787], [3.257, 3.557, 9.587], [9.169, 3.241, 4.703], [1.763, 8.774, 0.652], [1.006, 8.481, 3.282], [2.401, 9.183, 7.532], [6.592, 6.855, 1.998]], "O": [[0.026, 6.239, 0.891], [6.553, 9.534, 0.621], [0.282, 0.852, 1.723], [6.9, 7.057, 6.607], [4.386, 7.344, 6.96], [9.033, 7.789, 4.996], [3.532, 3.943, 5.218], [7.766, 4.679, 0.591], [1.29, 6.659, 8.346], [3.679, 7.947, 2.648], [5.573, 4.564, 3.493], [2.879, 6.041, 0.801], [2.249, 1.684, 5.078], [5.415, 7.006, 4.364], [7.122, 0.226, 8.052], [9.463, 0.353, 9.229], [1.909, 1.37, 9.233], [9.725, 3.711, 1.949], [7.105, 1.484, 5.161], [2.774, 0.471, 2.716], [3.266, 4.043, 2.51], [6.125, 2.239, 9.537], [7.326, 2.253, 2.391], [7.768, 5.526, 4.153], [9.273, 0.886, 3.953], [4.521, 0.278, 8.973], [5.348, 4.871, 7.576], [9.22, 1.121, 6.714], [8.455, 8.816, 2.2], [3.621, 1.898, 7.236], [0.483, 5.745, 4.12]], "Si": [[9.487, 4.707, 0.734], [1.121, 7.995, 7.352], [3.577, 4.621, 1.014], [3.283, 8.3, 6.248], [4.242, 3.659, 3.769], [9.117, 4.928, 4.876], [3.388, 0.908, 4.171], [2.377, 8.83, 2.283], [9.67, 9.59, 2.863], [1.78, 3.193, 8.882], [6.095, 0.546, 9.267], [6.427, 5.942, 0.542], [0.671, 7.324, 4.51], [2.736, 2.854, 6.138], [6.373, 5.996, 3.524], [3.155, 0.651, 8.213], [8.722, 0.022, 7.833], [8.664, 1.756, 5.338], [4.796, 8.397, 3.791], [0.874, 0.294, 0.277], [8.485, 7.155, 6.444], [5.688, 6.512, 7.612], [6.867, 8.616, 1.943]]}}, "structure_relaxed_by_dft": {"cubic_cell_side_angstrom": 9.883, "positions_angstrom": {"Al": [[1.489, 6.913, 0.266], [6.281, 1.268, 3.65], [4.934, 3.771, 8.86], [9.081, 2.543, 2.958], [0.563, 5.031, 7.655], [6.665, 3.279, 1.074]], "N": [[6.22, 6.913, 9.128], [5.338, 4.58, 0.721], [9.185, 5.583, 6.486], [1.679, 3.593, 7.201], [6.028, 9.369, 3.187], [0.372, 4.076, 9.27], [9.291, 8.329, 7.443], [1.755, 7.511, 5.818], [3.912, 9.286, 4.981], [4.633, 2.004, 3.799], [3.258, 3.562, 9.595], [9.168, 3.234, 4.709], [1.763, 8.76, 0.668], [1.004, 8.474, 3.282], [2.401, 9.192, 7.509], [6.584, 6.853, 2.005]], "O": [[0.004, 6.264, 0.912], [6.534, 9.55, 0.632], [0.31, 0.855, 1.725], [6.886, 7.045, 6.578], [4.361, 7.332, 6.975], [9.011, 7.785, 4.97], [3.531, 3.943, 5.223], [7.775, 4.675, 0.614], [1.287, 6.679, 8.348], [3.677, 7.923, 2.668], [5.588, 4.556, 3.506], [2.858, 6.022, 0.811], [2.256, 1.677, 5.079], [5.411, 6.989, 4.374], [7.128, 0.238, 8.059], [9.488, 0.332, 9.222], [1.92, 1.359, 9.235], [9.76, 3.715, 1.96], [7.098, 1.468, 5.173], [2.789, 0.465, 2.717], [3.279, 4.044, 2.526], [6.114, 2.245, 9.542], [7.321, 2.272, 2.394], [7.781, 5.533, 4.155], [9.254, 0.887, 3.931], [4.528, 0.26, 8.952], [5.347, 4.872, 7.584], [9.218, 1.118, 6.718], [8.456, 8.838, 2.163], [3.617, 1.893, 7.233], [0.491, 5.734, 4.104]], "Si": [[9.489, 4.723, 0.755], [1.111, 8.006, 7.341], [3.582, 4.616, 1.029], [3.279, 8.289, 6.239], [4.253, 3.656, 3.778], [9.132, 4.925, 4.873], [3.39, 0.903, 4.178], [2.388, 8.823, 2.296], [9.667, 9.582, 2.858], [1.78, 3.225, 8.878], [6.092, 0.557, 9.27], [6.422, 5.967, 0.533], [0.654, 7.314, 4.503], [2.731, 2.855, 6.138], [6.374, 5.989, 3.533], [3.156, 0.648, 8.205], [8.721, 0.013, 7.827], [8.651, 1.753, 5.343], [4.811, 8.383, 3.8], [0.897, 0.288, 0.283], [8.469, 7.149, 6.417], [5.687, 6.509, 7.611], [6.865, 8.604, 1.934]]}}, "run_times": ["a learned potential's quench at 7 K/ps in LAMMPS, 4 melts to a run, 4 runs (398 to 401 atoms): 4,924 to 5,042 s each on 4 vCPUs (AMD EPYC).", "a learned potential's quench of 6 small cells in LAMMPS (81 atoms): 218 s on 4 vCPUs (AMD EPYC).", "r²SCAN relaxation, 6 runs (76 to 81 atoms): 21 to 52 s each on 16 vCPUs (AMD EPYC, Intel Xeon).", "r²SCAN single point, 6 runs (76 to 81 atoms): 7 to 10 s each on 16 vCPUs (AMD EPYC, Intel Xeon).", "HSE06 single point, 6 runs (76 to 81 atoms): 13 to 21 s each on 16 vCPUs (AMD EPYC)."]}